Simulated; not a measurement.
{"material": "P4₂/nmc ZrO₂(101) on Cmcm CaSO₄(100)", "family": "junctions of semiconductors and insulators", "design": {"substrate": "CaSO4", "film": "ZrO2 P4_2/nmc", "fit": 1}, "method": "One abrupt interface between two stoichiometric slabs in vacuum, at 0 K, with the film strained to the substrate. Indices are on the axes of each space group's standard setting. Each crystal was relaxed beforehand in r²SCAN+rVV10 in VASP. The learned potential PET-MAD ranked its faces and endings, and with D3 chose the arrangement, and but for magnetic metals and some other magnets set the film's thinning and inner displacements and each slab's far face, which DFT holds as they are. r²SCAN+rVV10 in our DFT code (PAW, 480 eV, dipole correction) relaxed up to 6 Å on each side of the interface, and the same atoms of each slab alone, for up to three pairs of endings. The values are those of the pair with the highest work of separation less the cost of its two cuts, which is the potential's less what the bare slabs gain in DFT. Band edges are those of the unstrained bulk crystals in HSE06, plus any spin–orbit shift from r²SCAN in VASP, lined up by the atoms' potentials in each slab's middle, and followed to the interface along any field there.", "check_against_measurements": {"summary": "The valence offsets were compared with published measurements on 103 pairs, whatever face was measured, and the conduction offsets on 40, many of them derived from measured gaps. They were 0.91 and 0.93 eV off (root mean square). Half of the valence offsets were within 0.38 eV, but 19 missed by over 1 eV, and the worst by 3.9 eV. Sorted afterwards, those with a face that is said to be made neutral by a partly filled plane, or with a warning of a field, did no better than predicting no change, and those with a gap of over 6 eV were about 1.2 eV off. The work and the dipole are unchecked. About a fifth of the library was added after this comparison: most of its magnets, ordered alloys and semimetals, every crystal of over 24 atoms, and those with Pr, Nd or a noble gas.", "properties": {"valence offset": {"bar": "missed, with a mean error in a change of 0.92 eV, against a bar of 0.35 and 1.76 for predicting no change", "least_change_taken_as_resolved": "0.95 eV"}, "conduction offset": {"bar": "missed, with a mean error in a change of 0.70 eV, against a bar of 0.35 and 1.42 for predicting no change", "least_change_taken_as_resolved": "0.95 eV"}}}, "warnings": ["Nothing tests how far the two crystals would react in time, or whether this interface could be grown. Other faces, endings or oxygen contents can give very different values."], "substrate": {"formula": "CaSO4", "space_group": "Cmcm", "lattice_lengths_A": [6.945, 6.18, 6.971], "face": "(100)", "cells_in_the_ending": 1, "outer_planes_before_relaxing": "O₂, Ca₂S₂O₄ at 1.2 Å, O₂ at 2.4 Å", "on_the_relaxed_bare_face": "each element's outermost atom lies at a depth of 0.0 Å for O, 1.1 Å for S and 1.2 Å for Ca", "hse06_gap_eV": 8.22, "r2scan_rvv10_gap_without_spin_orbit_coupling_eV": 6.95, "spin_orbit_coupling_included": false, "bare_ionisation_energy_eV": 8.86, "bare_electron_affinity_eV": 0.65}, "film": {"formula": "ZrO2", "space_group": "P4_2/nmc", "lattice_lengths_A": [3.596, 3.596, 5.201], "face": "(101)", "cells_in_the_ending": 1, "outer_planes_before_relaxing": "O₂, Zr₂ at 0.9 Å, O₂ at 1.6 Å, O₂ at 3.1 Å", "on_the_relaxed_bare_face": "each element's outermost atom lies at a depth of 0.0 Å for O and 0.9 Å for Zr", "note": "The lattice lengths are the unstrained crystal's, and the bare levels the strained film's.", "hse06_gap_eV": 5.69, "r2scan_rvv10_gap_without_spin_orbit_coupling_eV": 4.58, "spin_orbit_coupling_included": true, "bare_ionisation_energy_eV": 8.46, "bare_electron_affinity_eV": 2.77}, "fit": "2 cells of ZrO₂(101) on 1 of CaSO₄(100), with [10-1] along [010], in 43.1 Å² and 156 atoms; the film is strained by −2.3% and −3.1% in the plane and +4.7% along its normal", "values": {"valence_offset_eV": 0.17, "conduction_offset_eV": -2.35, "work_of_separation_J_per_m2": 1.04, "shortest_distance_across_A": 2.15, "interface_dipole_eV": -0.24, "alignment": "straddling (type I), with the lower conduction edge in ZrO₂ and the higher valence edge in ZrO₂"}, "standard_errors": {}, "definitions": {"valence_offset_eV": "The film's valence edge less the substrate's.", "conduction_offset_eV": "The film's conduction edge less the substrate's.", "work_of_separation_J_per_m2": "The energy to part the interface into two relaxed slabs, with the film still strained.", "shortest_distance_across_A": "The shortest distance between an atom of the substrate and one of the film.", "interface_dipole_eV": "How far joining raises the film's levels against the substrate's, from where a common vacuum level puts them."}, "search": ["the learned potential PET-MAD, with D3's dispersion, relaxed 32 placings, and has a work of separation of 1.09 J/m² for this one", "CaSO₄ ends, before relaxing and in one cell of its face, in O₂, Ca₂S₂O₄ at 1.2 Å, O₂ at 2.4 Å", "ZrO₂ ends, before relaxing and in one cell of its face, in O₂, Zr₂ at 0.9 Å, O₂ at 1.6 Å, O₂ at 3.1 Å"], "other_endings": [], "bonding": "shortest distance across 2.15 Å (Zr–O, the film's atom first); contacts within 1.17 times their covalent radii and 0.7 Å of both atoms' shortest: Zr–O 4.6 per nm² at 2.15–2.28 Å, O–Ca 7.0 per nm² at 2.50–2.71 Å", "structure": {"cell_A": [[6.18, 0.0, 0.0], [0.0, 6.971, 0.0], [0.0, 0.0, 56.0]], "symbols": "O O Ca Ca S S O O O O O O O O Ca Ca S S O O O O O O O O Ca Ca S S O O O O O O O O Ca Ca S S O O O O O O O O Ca Ca S S O O O O O O O O Ca Ca S S O O O O O O O O Zr Zr O O O O Zr Zr O O O O Zr Zr O O O O Zr Zr O O O O Zr Zr O O O O Zr Zr O O O O Zr Zr O O O O Zr Zr O O O O Zr Zr O O O O Zr Zr O O O O Zr Zr O O O O Zr Zr O O O O Zr Zr O O O O Zr Zr O O", "substrate_atoms": 72, "positions_from_the_learned_potential_A": [[0.05, 5.23, 7.28], [6.13, 1.75, 7.28], [4.07, 1.74, 8.52], [2.11, 5.23, 8.52], [0.93, 1.75, 8.35], [5.25, 5.23, 8.35], [4.33, 4.06, 8.29], [1.85, 2.92, 8.29], [1.85, 0.57, 8.29], [4.33, 6.4, 8.29], [0.19, 1.74, 9.64], [6.0, 5.23, 9.64], [3.03, 5.23, 10.73], [3.15, 1.74, 10.73], [0.92, 1.74, 11.91], [5.26, 5.23, 11.91], [4.03, 1.74, 11.92], [2.15, 5.23, 11.92], [1.27, 4.05, 11.91], [4.91, 2.93, 11.91], [4.91, 0.56, 11.91], [1.27, 6.41, 11.91], [3.16, 1.74, 13.11], [3.02, 5.23, 13.11], [6.11, 5.23, 14.21], [0.07, 1.74, 14.21], [4.01, 1.74, 15.4], [2.17, 5.23, 15.4], [0.94, 1.74, 15.4], [5.24, 5.23, 15.4], [4.36, 4.05, 15.4], [1.82, 2.92, 15.4], [1.82, 0.56, 15.4], [4.36, 6.41, 15.4], [0.07, 1.74, 16.59], [6.11, 5.23, 16.59], [3.02, 5.23, 17.68], [3.16, 1.74, 17.68], [0.92, 1.74, 18.87], [5.26, 5.23, 18.87], [4.03, 1.74, 18.87], [2.15, 5.23, 18.87], [1.27, 4.05, 18.87], [4.91, 2.92, 18.87], [4.91, 0.56, 18.87], [1.27, 6.41, 18.87], [3.16, 1.74, 20.06], [3.02, 5.23, 20.06], [6.11, 5.23, 21.16], [0.07, 1.74, 21.16], [3.99, 1.74, 22.34], [2.13, 5.23, 22.26], [0.9, 1.74, 22.39], [5.21, 5.23, 22.32], [4.33, 4.05, 22.29], [1.79, 2.93, 22.4], [1.79, 0.56, 22.4], [4.33, 6.41, 22.29], [0.0, 1.74, 23.56], [6.05, 5.23, 23.53], [3.05, 5.24, 24.5], [3.31, 1.75, 24.67], [0.91, 1.75, 26.19], [5.24, 5.24, 25.85], [4.08, 1.76, 25.92], [2.1, 5.24, 25.62], [1.24, 4.05, 25.62], [4.96, 2.94, 26.03], [4.95, 0.58, 26.05], [1.24, 6.42, 25.62], [3.07, 1.77, 27.01], [2.99, 5.25, 26.84], [1.24, 5.25, 48.72], [4.07, 3.51, 48.56], [0.1, 3.51, 47.8], [3.14, 5.25, 47.83], [5.39, 5.25, 47.16], [1.96, 3.51, 46.92], [3.34, 5.25, 45.72], [6.05, 3.51, 45.47], [2.09, 3.51, 44.85], [5.2, 5.25, 44.77], [1.24, 5.25, 44.19], [3.95, 3.51, 43.9], [5.37, 5.25, 42.67], [1.84, 3.51, 42.35], [4.07, 3.51, 41.83], [1.03, 5.25, 41.65], [3.26, 5.25, 41.13], [5.91, 3.52, 40.8], [1.19, 5.25, 39.57], [3.83, 3.51, 39.25], [6.07, 3.51, 38.73], [3.03, 5.25, 38.55], [5.25, 5.25, 38.04], [1.73, 3.52, 37.71], [3.19, 5.25, 36.47], [5.83, 3.51, 36.16], [1.89, 3.51, 35.63], [5.03, 5.25, 35.45], [1.07, 5.25, 34.94], [3.73, 3.52, 34.61], [5.19, 5.26, 33.4], [1.63, 3.47, 33.02], [3.85, 3.51, 32.54], [0.83, 5.25, 32.3], [3.01, 5.25, 31.95], [5.66, 3.59, 31.49], [0.99, 5.26, 30.21], [3.56, 3.65, 29.77], [5.83, 3.53, 29.41], [2.63, 5.24, 28.95], [5.21, 5.25, 28.37], [1.38, 3.34, 28.34], [1.24, 1.77, 48.72], [4.07, 0.02, 48.56], [0.1, 0.03, 47.8], [3.14, 1.77, 47.83], [5.39, 1.77, 47.16], [1.96, 0.02, 46.92], [3.34, 1.77, 45.72], [6.05, 0.03, 45.47], [2.09, 0.03, 44.85], [5.2, 1.77, 44.77], [1.24, 1.77, 44.19], [3.95, 0.02, 43.9], [5.37, 1.77, 42.67], [1.84, 0.03, 42.35], [4.07, 0.02, 41.83], [1.03, 1.77, 41.65], [3.26, 1.76, 41.13], [5.91, 0.03, 40.8], [1.19, 1.77, 39.57], [3.83, 0.03, 39.25], [6.07, 0.02, 38.73], [3.03, 1.77, 38.55], [5.25, 1.76, 38.04], [1.73, 0.03, 37.71], [3.19, 1.77, 36.47], [5.83, 0.03, 36.16], [1.89, 0.02, 35.63], [5.03, 1.77, 35.45], [1.07, 1.76, 34.94], [3.73, 0.03, 34.61], [5.15, 1.77, 33.37], [1.63, 0.06, 33.03], [3.86, 0.02, 32.54], [0.78, 1.77, 32.34], [3.14, 1.77, 31.67], [5.66, 6.93, 31.49], [0.93, 1.77, 30.34], [3.56, 6.85, 29.76], [5.82, 0.01, 29.4], [2.73, 1.76, 29.25], [4.98, 1.77, 28.8], [1.37, 0.22, 28.33]], "relaxed_positions_A": [[0.05, 5.23, 7.28], [6.13, 1.75, 7.28], [4.07, 1.74, 8.52], [2.11, 5.23, 8.52], [0.93, 1.75, 8.35], [5.25, 5.23, 8.35], [4.33, 4.06, 8.29], [1.85, 2.92, 8.29], [1.85, 0.57, 8.29], [4.33, 6.4, 8.29], [0.19, 1.74, 9.64], [6.0, 5.23, 9.64], [3.03, 5.23, 10.73], [3.15, 1.74, 10.73], [0.92, 1.74, 11.91], [5.26, 5.23, 11.91], [4.03, 1.74, 11.92], [2.15, 5.23, 11.92], [1.27, 4.05, 11.91], [4.91, 2.93, 11.91], [4.91, 0.56, 11.91], [1.27, 6.41, 11.91], [3.16, 1.74, 13.11], [3.02, 5.23, 13.11], [6.11, 5.23, 14.21], [0.07, 1.74, 14.21], [4.01, 1.74, 15.4], [2.17, 5.23, 15.4], [0.94, 1.74, 15.4], [5.24, 5.23, 15.4], [4.36, 4.05, 15.4], [1.82, 2.92, 15.4], [1.82, 0.56, 15.4], [4.36, 6.41, 15.4], [0.07, 1.74, 16.59], [6.11, 5.23, 16.59], [3.02, 5.23, 17.68], [3.16, 1.74, 17.68], [0.92, 1.74, 18.87], [5.26, 5.23, 18.87], [4.03, 1.74, 18.87], [2.15, 5.23, 18.87], [1.27, 4.05, 18.87], [4.91, 2.92, 18.87], [4.91, 0.56, 18.87], [1.27, 6.41, 18.87], [3.16, 1.74, 20.06], [3.02, 5.23, 20.06], [6.11, 5.23, 21.16], [0.07, 1.74, 21.16], [4.0, 1.75, 22.34], [2.13, 5.23, 22.27], [0.91, 1.74, 22.38], [5.2, 5.23, 22.32], [4.32, 4.05, 22.29], [1.8, 2.93, 22.39], [1.81, 0.56, 22.39], [4.32, 6.42, 22.29], [0.02, 1.75, 23.56], [6.04, 5.23, 23.53], [3.06, 5.24, 24.51], [3.32, 1.75, 24.67], [0.93, 1.75, 26.18], [5.24, 5.24, 25.86], [4.08, 1.76, 25.92], [2.1, 5.24, 25.62], [1.24, 4.06, 25.62], [4.97, 2.94, 26.04], [4.96, 0.58, 26.05], [1.24, 6.42, 25.62], [3.08, 1.77, 27.01], [2.99, 5.25, 26.84], [1.22, 5.25, 48.72], [4.04, 3.51, 48.57], [0.08, 3.51, 47.8], [3.12, 5.25, 47.83], [5.37, 5.25, 47.16], [1.94, 3.51, 46.92], [3.31, 5.25, 45.72], [6.03, 3.51, 45.47], [2.07, 3.51, 44.85], [5.18, 5.25, 44.77], [1.22, 5.25, 44.19], [3.93, 3.51, 43.9], [5.35, 5.25, 42.67], [1.81, 3.51, 42.35], [4.05, 3.51, 41.83], [1.01, 5.25, 41.65], [3.23, 5.25, 41.13], [5.89, 3.51, 40.81], [1.17, 5.25, 39.57], [3.81, 3.51, 39.25], [6.05, 3.51, 38.73], [3.01, 5.25, 38.55], [5.23, 5.25, 38.04], [1.71, 3.51, 37.71], [3.16, 5.25, 36.48], [5.81, 3.51, 36.16], [1.87, 3.51, 35.64], [5.01, 5.25, 35.45], [1.05, 5.25, 34.94], [3.71, 3.51, 34.61], [5.17, 5.25, 33.39], [1.62, 3.47, 33.02], [3.84, 3.52, 32.54], [0.82, 5.25, 32.31], [3.0, 5.25, 31.93], [5.65, 3.57, 31.49], [0.97, 5.25, 30.21], [3.56, 3.66, 29.77], [5.83, 3.53, 29.4], [2.63, 5.25, 28.96], [5.23, 5.25, 28.35], [1.38, 3.33, 28.33], [1.22, 1.76, 48.72], [4.04, 0.02, 48.57], [0.08, 0.02, 47.8], [3.12, 1.76, 47.83], [5.37, 1.77, 47.16], [1.94, 0.02, 46.92], [3.31, 1.76, 45.72], [6.03, 0.02, 45.47], [2.07, 0.02, 44.85], [5.18, 1.76, 44.77], [1.22, 1.77, 44.19], [3.93, 0.02, 43.9], [5.35, 1.76, 42.67], [1.81, 0.03, 42.35], [4.05, 0.02, 41.83], [1.01, 1.77, 41.65], [3.23, 1.76, 41.13], [5.89, 0.03, 40.81], [1.17, 1.76, 39.57], [3.81, 0.03, 39.25], [6.05, 0.02, 38.73], [3.01, 1.77, 38.55], [5.23, 1.76, 38.04], [1.71, 0.03, 37.71], [3.16, 1.76, 36.48], [5.81, 0.03, 36.16], [1.87, 0.02, 35.64], [5.01, 1.77, 35.45], [1.05, 1.76, 34.94], [3.71, 0.03, 34.61], [5.13, 1.77, 33.36], [1.62, 0.06, 33.02], [3.84, 0.02, 32.54], [0.77, 1.77, 32.34], [3.13, 1.76, 31.65], [5.65, 6.93, 31.49], [0.93, 1.77, 30.33], [3.56, 6.84, 29.76], [5.83, 0.0, 29.4], [2.74, 1.76, 29.27], [4.98, 1.77, 28.8], [1.37, 0.21, 28.32]], "largest_force_eV_per_A": 0.025}, "run_times": ["structure search with the learned potential PET-MAD and D3 (156 atoms): 451 s on 16 vCPUs (AMD EPYC).", "r²SCAN+rVV10 potentials and edges of a bulk crystal in our DFT code, 2 runs (6 to 12 atoms): 4 to 5 s each on 16 vCPUs (AMD EPYC).", "HSE06 band edges of a bulk crystal in our DFT code, 2 runs (6 to 12 atoms): 6 to 8 s each on 16 vCPUs (AMD EPYC).", "r²SCAN+rVV10 relaxation of a slab in our DFT code, 3 runs (72 to 156 atoms): 37 to 492 s each on 16 vCPUs (Intel Xeon).", "r²SCAN+rVV10 single point of a slab in our DFT code, 3 runs (72 to 156 atoms): 67 to 244 s each on 16 vCPUs (Intel Xeon)."]}